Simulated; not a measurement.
{"film": "amorphous In–Ga–Zn oxide (In:Ga:Zn = 1:4:1)", "defect": "one H in an oxygen vacancy", "series": "Single H atoms in oxygen vacancies in amorphous In–Ga–Zn oxide (In:Ga:Zn = 1:4:1), from site to site", "method": "Plane-wave PAW DFT in our DFT code, at the one k-point (¼, ¼, ¼) and at the film's own fixed lattice. r²SCAN found the structures, with the middle of a smooth cutoff at 330 eV in the searches and then at 540 eV. HSE06, DD-PBE0 and HISS are single points at those structures, at 510 eV. DD-PBE0 has 1/ε∞ = 0.294 of exact exchange, by the film's calculated ε∞, and HISS is a double range-separated hybrid. An even number of electrons was relaxed without spin, and then tested for a lower magnetic state in r²SCAN, but in the hybrids only at saddles with a narrow gap. \"HSE06, relaxed\" is no single point, but has each structure converged again in HSE06. At each charge DFT relaxed starting structures about the site, and for a full shell that stayed there a learned potential proposed more. The lowest form at the site was taken, which needn't be the lowest in the cell. Where hops were searched, it then settled, step by step, into any lower minimum that it reaches with its electrons kept, either over less than 0.2 eV or, if that minimum is no hop away, by a way no higher than its lowest hop. Values are for the settled form unless they say otherwise. Only forms with the H on metal were searched, and a hydroxyl beside trapped electrons may lie lower. Further electrons count as the defect's if a metal within 4.2 Å of the H has a good share of them, so their trap may be a new bond beside it. Some starts at −1 moved metals or an O by 1 to 3 Å to make room for one, and how fast such a form arises is unknown. The learned potential followed up only the first round of those starts, and only where that gave a new or lower form. A hop moves an O or H by over 1.5 Å to another site, or changes what an H is bonded to. It keeps any trapped electrons at every minimum and saddle on its way, and in r²SCAN has a barrier back of at least 0.15 eV. Its barrier is r²SCAN's highest saddle over the start, with no zero-point energy or correction for images. Where it has several, those within 0.1 eV of that one were tested too, and some lower ones, as where its prefactor is large. Its rate adds the waiting time over any of them that lengthens the wait by a quarter or more in some method. An untested one may still be the slowest. A rate is along that one way, and counts no time in any minimum but the start. A hop's end may fall further. A single hop may be undone, so these aren't the activation energies of diffusion. Climbing-image nudged elastic bands (NEBs) ran towards the likeliest neighbouring minima. A saddle was sought at each hump, and any that converged was relaxed down both sides, until saddles, or NEBs with no hump, joined the two ends, or a few rounds had run. The lowest hops found are given, with each sort of end in turn. Rates are from harmonic transition-state theory with quantum modes and no thermal expansion, times Skodje and Truhlar's tunnelling factor for a parabolic barrier. A prefactor is one saddle's rate divided by exp(−barrier/kT), so it includes the zero-point energy, which the barrier leaves out. Every method's rate has r²SCAN's prefactor, in which any other mode within 15 cm⁻¹ of zero counts as 15. The modes are the whole cell's, at the lower cutoff. Structures and charges are r²SCAN's. In, Ga and Zn count as bonded to O within 2.65, 2.35 and 2.5 Å, and to H within 2.45, 2.2 and 2.25. A bond to O is broken or made if it passes that by 0.15 Å on both sides. Coordinates are in Å from the O, the vacant site, the H or the middle of two H.", "film's_making": "The film is modelled by 8 cubic, periodic and stoichiometric cells of 174 atoms, with no surface and no hydrogen of their own. A learned potential cooled each from a melt, at 10 K/ps from 1,900 to 700 K, at no pressure. r²SCAN relaxed the cells to zero pressure, though a cube keeps a shear stress of about 1 GPa, and aged them: it put a vacancy (neutral, and +2) or a proton at each O, or a hydride beside each metal atom, relaxed, undid that and relaxed again, and kept any form that was over 0.04 eV lower with no O–O or metal–metal bond. A wider search can still find lower ones. A sputtered or ALD film isn't made so, and its structure may differ.", "known_errors": "At 34 sites r²SCAN's search was repeated with twice the effort and another seed. Of their 50 lowest barriers, 37 stayed within 0.05 eV. The rest moved by a median of 24%, and three several-fold, mostly as the defect began in another form. At the full cutoff and with opposite finite differences, 12 hops' r²SCAN prefactors moved by 0.08 of a decade (root mean square; 20%), but the harmonic approximation itself wasn't tested. Converged again in cells eight times as large, in r²SCAN at the lower cutoff, 61 barriers moved by 0.10 eV (root mean square; 12% of their mean), and most where the defect rearranges the film widely. Nine more had saddles whose filled level lay over r²SCAN's conduction edge or within 0.3 eV of it, and at least four of those ionised. Even with their electrons kept at the defect, the nine fell by 25% on average (17% in HSE06 at those structures), and two by over 75%. At the same structures, 31 r²SCAN barriers differed in VASP by 0.05 eV (root mean square; 6%). Against the RPA at the same structures, 36 barriers of defects with H were on average 12% lower in r²SCAN, and 7 to 8% in HSE06 and DD-PBE0, while HISS's scattered by 12%. For 24 of bare vacancies, the root mean square difference was 5% in HSE06 and DD-PBE0, 10% in r²SCAN and 14% in HISS.", "lab_check": "We found no measured barrier or rate that is known to be this defect's, so these values are unchecked. Models of films' anneals and transistors' drift that were built on like calculations have missed their tests against measurements.", "cell": {"atoms": "In12 Ga48 Zn12 O102", "side_Å": 12.86, "film's_density_g/cm³": 5.53}, "site": "cell 5, site 136 (InGa2), an O that was chosen at random, apart from its cell's others", "charges": [{"charge": "+1", "start": {"vacant_O_site_in_the_perfect_film": {"its_metals_(and_how_many_O_each_has)": "Ga at 1.84 Å (4 O), Ga at 1.84 Å (4 O), In at 2.12 Å (5 O)", "Bader_charge_e": -1.32, "electron's_potential_energy_over_the_mean_at_O_eV": -0.04}, "hydrogen_is": "H on metal", "hydrogen": [{"nearest_O_Å": 2.682, "its_metals": "Ga at 1.74 Å (3 O), Ga at 1.76 Å (3 O)", "Bader_charge_e": -0.48}]}, "search": "36 relaxations at neighbouring places, 27 NEBs and 38 saddles", "hops": [{"hop": "from H on metal to a hydroxyl", "saddles_on_the_way": 2, "H_moves_Å": [3.64], "film's_change": {"furthest_move": "O by 0.90 Å", "move_over_0.5_Å": "2 O and 1 In", "bonds_broken": "2 In–O and 1 Ga–O", "bonds_made": "2 In–O"}, "saddle": {"its_unstable_mode_moves_most": "H", "hydrogen": [{"nearest_O_Å": 1.351, "next_O_Å": 2.49, "between_those_O_Å": 2.68, "nearest_O's_metals": "Ga at 1.86 Å (4 O), In at 2.08 Å (5 O)", "its_metals": "Ga at 1.86 Å (3 O), Ga at 1.89 Å (3 O)", "Bader_charge_e": -0.07}], "atoms_within_3.5_Å_of_the_moving_H_xyz": "H 0.00 0.00 0.00; O -1.16 0.52 0.46; Ga 1.14 -1.45 -0.23; Ga 0.64 1.20 -1.31; In -0.17 1.13 2.17; O -0.95 0.63 -2.21; Ga -2.30 0.16 -0.98; O -0.31 -2.72 -0.64; O 1.38 -1.91 1.67; O 1.87 0.78 2.41; O 2.00 0.82 -2.45; O 0.71 3.07 -0.93; O 2.45 -1.94 -1.35; Zn -2.15 -2.64 0.41; O -2.97 -1.54 -0.94", "imaginary_wavenumber_cm⁻¹": 1218}, "end": {"hydrogen_is": "a hydroxyl", "hydrogen": [{"nearest_O_Å": 0.987, "next_O_Å": 1.88, "between_those_O_Å": 2.84, "nearest_O's_metals": "Ga at 1.89 Å (4 O), In at 2.18 Å (5 O)", "Bader_charge_e": 0.62}], "trapped_electrons": {"of_the_highest_filled_level": "Ga with 3 O has 20% (and gains 0.69 e), Ga with 3 O has 16% (and gains 0.51 e)", "closest_of_those_metals": "Ga–Ga at 2.66 Å, against 3.20 in the perfect film"}}, "end_over_the_start_eV": {"r²SCAN": -0.11, "HSE06": -0.11, "DD-PBE0": -0.07, "HISS": 0.1, "HSE06, relaxed": -0.12}, "barrier_eV": {"r²SCAN": 1.18, "HSE06": 1.22, "DD-PBE0": 1.27, "HISS": 1.45, "HSE06, relaxed": 1.22}, "barrier's_range_across_methods": {"eV": 0.27, "percent_of_their_mean": 21}, "zero-point_change_eV": -0.06, "rates": {"100 °C": {"prefactor_THz": 74.0, "log10_of_the_rate_per_second": {"r²SCAN": -2.1, "HSE06": -2.7, "DD-PBE0": -3.3, "HISS": -5.7, "HSE06, relaxed": -2.6}, "range_in_decades": 3.7, "H's_rate_over_D's": 3.3}, "250 °C": {"prefactor_THz": 28.0, "log10_of_the_rate_per_second": {"r²SCAN": 2.1, "HSE06": 1.7, "DD-PBE0": 1.2, "HISS": -0.5, "HSE06, relaxed": 1.7}, "range_in_decades": 2.6, "H's_rate_over_D's": 2.0}, "400 °C": {"prefactor_THz": 19.0, "log10_of_the_rate_per_second": {"r²SCAN": 4.4, "HSE06": 4.1, "DD-PBE0": 3.7, "HISS": 2.4, "HSE06, relaxed": 4.2}, "range_in_decades": 2.0, "H's_rate_over_D's": 1.7}}}, {"hop": "from H on metal to a hydroxyl", "saddles_on_the_way": 1, "H_moves_Å": [1.97], "film's_change": {"furthest_move": "Zn by 0.58 Å", "move_over_0.5_Å": "1 Zn", "bonds_broken": "1 Zn–O", "bonds_made": "1 Zn–O"}, "saddle": {"its_unstable_mode_moves_most": "H", "hydrogen": [{"nearest_O_Å": 1.387, "next_O_Å": 2.57, "between_those_O_Å": 2.68, "nearest_O's_metals": "Ga at 1.90 Å (4 O), In at 2.17 Å (5 O), In at 2.18 Å (6 O)", "its_metals": "Ga at 2.03 Å (3 O), Ga at 2.07 Å (3 O), In at 2.43 Å (5 O)", "Bader_charge_e": 0.0}], "atoms_within_3.5_Å_of_the_moving_H_xyz": "H 0.00 0.00 0.00; O 0.39 0.28 1.30; Ga -0.71 0.78 -1.74; Ga -0.26 -1.88 -0.83; In -1.71 0.77 1.55; O -0.06 -2.36 1.02; O 1.80 1.94 -0.60; Ga 0.90 -1.30 2.23; O -0.72 2.66 1.41; In 1.66 2.01 1.67; O 0.49 0.42 -3.06; O -0.75 2.70 -1.47; O 1.02 -2.32 -1.99; O -3.18 0.75 0.06; O 3.14 -0.90 -0.68; Ga 3.30 0.87 -0.56", "imaginary_wavenumber_cm⁻¹": 1339}, "end": {"hydrogen_is": "a hydroxyl", "hydrogen": [{"nearest_O_Å": 0.979, "next_O_Å": 2.17, "between_those_O_Å": 2.78, "nearest_O's_metals": "Ga at 1.95 Å (4 O), In at 2.21 Å (5 O), In at 2.26 Å (5 O)", "Bader_charge_e": 0.59}], "trapped_electrons": {"of_the_highest_filled_level": "Ga with 3 O has 17% (and gains 0.64 e), Ga with 3 O has 16% (and gains 0.57 e)", "closest_of_those_metals": "Ga–Ga at 2.67 Å, against 3.20 in the perfect film"}}, "end_over_the_start_eV": {"r²SCAN": 0.45, "HSE06": 0.42, "DD-PBE0": 0.48, "HISS": 0.64, "HSE06, relaxed": 0.42}, "barrier_eV": {"r²SCAN": 1.22, "HSE06": 1.27, "DD-PBE0": 1.34, "HISS": 1.55, "HSE06, relaxed": 1.27}, "barrier's_range_across_methods": {"eV": 0.33, "percent_of_their_mean": 24}, "zero-point_change_eV": -0.09, "rates": {"100 °C": {"prefactor_THz": 330.0, "log10_of_the_rate_per_second": {"r²SCAN": -2.0, "HSE06": -2.6, "DD-PBE0": -3.6, "HISS": -6.4, "HSE06, relaxed": -2.6}, "range_in_decades": 4.4, "H's_rate_over_D's": 4.6}, "250 °C": {"prefactor_THz": 83.0, "log10_of_the_rate_per_second": {"r²SCAN": 2.1, "HSE06": 1.7, "DD-PBE0": 1.0, "HISS": -1.0, "HSE06, relaxed": 1.7}, "range_in_decades": 3.1, "H's_rate_over_D's": 2.3}, "400 °C": {"prefactor_THz": 51.0, "log10_of_the_rate_per_second": {"r²SCAN": 4.5, "HSE06": 4.2, "DD-PBE0": 3.7, "HISS": 2.1, "HSE06, relaxed": 4.2}, "range_in_decades": 2.4, "H's_rate_over_D's": 1.9}}}, {"hop": "H moves among the metals", "saddles_on_the_way": 1, "H_moves_Å": [3.62], "film's_change": {"furthest_move": "Ga by 1.15 Å", "move_over_0.5_Å": "2 Ga, 3 O and 1 Zn", "bonds_broken": "3 Ga–O and 1 Zn–O", "bonds_made": "1 Ga–O and 1 Zn–O"}, "saddle": {"its_unstable_mode_moves_most": "H", "hydrogen": [{"nearest_O_Å": 2.354, "its_metals": "In at 1.80 Å (5 O)", "Bader_charge_e": -0.36}], "atoms_within_3.5_Å_of_the_moving_H_xyz": "H 0.00 0.00 0.00; In 0.29 -1.07 1.42; O 1.42 0.98 1.60; O -1.67 -1.62 0.39; O 1.22 0.97 -1.87; In -2.40 0.29 1.16; Ga 1.22 2.38 0.34; Ga 0.89 -0.54 -2.79; Ga -1.94 -2.06 -1.34; O -0.50 -1.77 -2.57; O -2.82 1.36 -0.56; O 2.34 -1.46 1.66; O -1.34 -0.11 2.93; O -1.72 2.39 1.65; O -0.08 3.34 -0.73", "imaginary_wavenumber_cm⁻¹": 299}, "end": {"hydrogen_is": "H on metal", "hydrogen": [{"nearest_O_Å": 2.367, "its_metals": "Ga at 1.54 Å (3 O)", "Bader_charge_e": -0.35}]}, "end_over_the_start_eV": {"r²SCAN": 1.73, "HSE06": 1.67, "DD-PBE0": 1.65, "HISS": 1.65, "HSE06, relaxed": 1.67}, "barrier_eV": {"r²SCAN": 2.76, "HSE06": 2.75, "DD-PBE0": 2.76, "HISS": 2.88, "HSE06, relaxed": 2.75}, "barrier's_range_across_methods": {"eV": 0.13, "percent_of_their_mean": 5}, "zero-point_change_eV": -0.02, "rates": {"100 °C": {"prefactor_THz": 190.0, "log10_of_the_rate_per_second": {"r²SCAN": -23.0, "HSE06": -22.9, "DD-PBE0": -23.0, "HISS": -24.6, "HSE06, relaxed": -22.9}, "range_in_decades": 1.7, "H's_rate_over_D's": 1.5}, "250 °C": {"prefactor_THz": 190.0, "log10_of_the_rate_per_second": {"r²SCAN": -12.3, "HSE06": -12.2, "DD-PBE0": -12.3, "HISS": -13.4, "HSE06, relaxed": -12.2}, "range_in_decades": 1.2, "H's_rate_over_D's": 1.4}, "400 °C": {"prefactor_THz": 190.0, "log10_of_the_rate_per_second": {"r²SCAN": -6.4, "HSE06": -6.3, "DD-PBE0": -6.4, "HISS": -7.3, "HSE06, relaxed": -6.3}, "range_in_decades": 1.0, "H's_rate_over_D's": 1.4}}}]}], "note_on_the_runs": "A run of rough relaxations has up to four, with the time of all and the steps of the longest.", "run_times": ["rough r²SCAN relaxations of a search, in our DFT code, 9 runs (174 atoms): 536 to 1,074 s each on 4 vCPUs (AMD EPYC, Intel Xeon).", "rough r²SCAN bands, with their saddles and descents, in our DFT code, 17 runs (174 atoms): 214 to 3,576 s each on 8 vCPUs (AMD EPYC, Intel Xeon).", "rough r²SCAN bands, with their saddles and descents, in our DFT code, 10 runs (174 atoms): 959 to 4,690 s each on 4 vCPUs (AMD EPYC, Intel Xeon).", "r²SCAN saddle search and single point, in our DFT code, 3 runs (174 atoms): 236 to 662 s each on 8 vCPUs (AMD EPYC, Intel Xeon).", "single points in HSE06, DD-PBE0, HISS, with the search for lower states, in our DFT code, 6 runs (174 atoms): 43 to 50 s each on one H100.", "HSE06 saddle search and single point, in our DFT code, 3 runs (174 atoms): 29 to 33 s each on one H100.", "r²SCAN relaxation and single point, in our DFT code, 3 runs (174 atoms): 191 to 370 s each on 8 vCPUs (AMD EPYC, Intel Xeon).", "HSE06 relaxation and single point, in our DFT code, 3 runs (174 atoms): 25 to 32 s each on one H100.", "the whole cell's rough r²SCAN force constants, by finite differences, in our DFT code, 4 runs (174 atoms): 194 to 218 s each on one H100."]}